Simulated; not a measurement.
{"material": "Fd-3m Si(100) on C2/c ZrMo₂O₈(001)", "family": "junctions of semiconductors and insulators", "design": {"substrate": "ZrMo2O8", "film": "Si", "fit": 1}, "method": "One abrupt interface between two stoichiometric slabs in vacuum, at 0 K, with the film strained to the substrate. Indices are on the axes of each space group's standard setting. Each crystal was relaxed beforehand in r²SCAN+rVV10 in VASP. The learned potential PET-MAD ranked its faces and endings, and with D3 chose the arrangement, and but for magnetic metals and some other magnets set the film's thinning and inner displacements and each slab's far face, which DFT holds as they are. r²SCAN+rVV10 in our DFT code (PAW, 480 eV, dipole correction) relaxed up to 6 Å on each side of the interface, and the same atoms of each slab alone, for up to three pairs of endings. The values are those of the pair with the highest work of separation less the cost of its two cuts, which is the potential's less what the bare slabs gain in DFT. Band edges are those of the unstrained bulk crystals in HSE06, plus any spin–orbit shift from r²SCAN in VASP, lined up by the atoms' potentials in each slab's middle, and followed to the interface along any field there.", "check_against_measurements": {"summary": "The valence offsets were compared with published measurements on 103 pairs, whatever face was measured, and the conduction offsets on 40, many of them derived from measured gaps. They were 0.91 and 0.93 eV off (root mean square). Half of the valence offsets were within 0.38 eV, but 19 missed by over 1 eV, and the worst by 3.9 eV. Sorted afterwards, those with a face that is said to be made neutral by a partly filled plane, or with a warning of a field, did no better than predicting no change, and those with a gap of over 6 eV were about 1.2 eV off. The work and the dipole are unchecked. About a fifth of the library was added after this comparison: most of its magnets, ordered alloys and semimetals, every crystal of over 24 atoms, and those with Pr, Nd or a noble gas.", "properties": {"valence offset": {"bar": "missed, with a mean error in a change of 0.92 eV, against a bar of 0.35 and 1.76 for predicting no change", "least_change_taken_as_resolved": "0.95 eV"}, "conduction offset": {"bar": "missed, with a mean error in a change of 0.70 eV, against a bar of 0.35 and 1.42 for predicting no change", "least_change_taken_as_resolved": "0.95 eV"}}}, "known_limit": "Our DFT code often warns that a k-mesh, which is shifted off Γ, lacks the crystal's symmetry. For 107 bulk crystals with that warning, the HSE06 gaps were within 0.1 eV of VASP's. Its effect on the slabs is untested.", "warnings": ["Nothing tests how far the two crystals would react in time, or whether this interface could be grown. Other faces, endings or oxygen contents can give very different values."], "caution": "Some of these results are doubtful; see the notes after them.", "substrate": {"formula": "ZrMo2O8", "space_group": "C2/c", "lattice_lengths_A": [11.479, 7.852, 7.46], "face": "(001)", "cells_in_the_ending": 1, "outer_planes_before_relaxing": "O₂, O₂ at 0.8 Å, ZrMo₂ at 1.2 Å, O₂ at 1.6 Å", "on_the_relaxed_bare_face": "each element's outermost atom lies at a depth of 0.0 Å for O, 1.2 Å for Zr and 1.3 Å for Mo", "hse06_gap_eV": 4.33, "r2scan_rvv10_gap_without_spin_orbit_coupling_eV": 3.3, "spin_orbit_coupling_included": true, "bare_ionisation_energy_eV": 9.1, "bare_electron_affinity_eV": 4.77}, "film": {"formula": "Si", "space_group": "Fd-3m", "lattice_lengths_A": [5.431, 5.431, 5.431], "face": "(100)", "cells_in_the_ending": 1, "outer_planes_before_relaxing": "Si, Si at 1.4 Å, Si at 2.7 Å", "note": "The lattice lengths are the unstrained crystal's, and the bare levels the strained film's.", "hse06_gap_eV": 1.12, "r2scan_rvv10_gap_without_spin_orbit_coupling_eV": 0.72, "spin_orbit_coupling_included": false, "bare_ionisation_energy_eV": 5.45, "bare_electron_affinity_eV": 4.33}, "fit": "6 cells of Si(100) on 2 of ZrMo₂O₈(001), with [011] along [010], in 90.1 Å² and 246 atoms; the film is strained by +2.2% and −0.4% in the plane and −0.8% along its normal", "values": {"valence_offset_eV": 3.31, "conduction_offset_eV": 0.1, "work_of_separation_J_per_m2": 1.37, "shortest_distance_across_A": 1.67, "interface_dipole_eV": -0.33, "alignment": "between types I and II, as the two conduction edges are nearly level"}, "standard_errors": {}, "definitions": {"valence_offset_eV": "The film's valence edge less the substrate's.", "conduction_offset_eV": "The film's conduction edge less the substrate's.", "work_of_separation_J_per_m2": "The energy to part the interface into two relaxed slabs, with the film still strained.", "shortest_distance_across_A": "The shortest distance between an atom of the substrate and one of the film.", "interface_dipole_eV": "How far joining raises the film's levels against the substrate's, from where a common vacuum level puts them."}, "search": ["the learned potential PET-MAD, with D3's dispersion, relaxed 32 placings, and has a work of separation of 1.58 J/m² for this one", "ZrMo₂O₈ ends, before relaxing and in one cell of its face, in O₂, O₂ at 0.8 Å, ZrMo₂ at 1.2 Å, O₂ at 1.6 Å", "Si ends, before relaxing and in one cell of its face, in Si, Si at 1.4 Å, Si at 2.7 Å", "the far face of Si, away from the interface, is capped with hydrogen, which the count of atoms includes"], "other_endings": [], "bonding": "shortest distance across 1.67 Å (Si–O, the film's atom first); contacts within 1.17 times their covalent radii and 0.7 Å of both atoms' shortest: Si–O 6.7 per nm² at 1.67–1.73 Å, Si–Mo 1.1 per nm² at 2.59 Å", "structure": {"cell_A": [[-4.434, 6.481, 0.0], [-9.474, -6.481, 0.0], [0.0, 0.0, 56.0]], "symbols": "O O O O Mo Zr Mo O O O O O O O O Mo Zr Mo O O O O O O O O Mo Zr Mo O O O O O O O O Mo Zr Mo O O O O O O O O Mo Zr Mo O O O O O O O O Mo Zr Mo O O O O O O O O Mo Zr Mo O O O O O O O O Mo Zr Mo O O O O O O O O Mo Zr Mo O O O O O O O O Mo Zr Mo O O O O O O O O Mo Zr Mo O O O O O O O O Mo Zr Mo O O O O Si Si Si Si Si Si Si Si Si Si Si Si Si Si Si Si Si H H Si Si Si Si Si Si Si Si Si Si Si Si Si Si Si Si Si H H Si Si Si Si Si Si Si Si Si Si Si Si Si Si Si Si Si H H Si Si Si Si Si Si Si Si Si Si Si Si Si Si Si Si Si H H Si Si Si Si Si Si Si Si Si Si Si Si Si Si Si Si Si H H Si Si Si Si Si Si Si Si Si Si Si Si Si Si Si Si Si H H", "substrate_atoms": 132, "positions_from_the_learned_potential_A": [[-2.48, 0.0, 6.96], [-9.35, -5.0, 7.13], [-10.57, -2.64, 7.92], [-5.38, 4.08, 7.75], [-3.75, -0.07, 8.21], [-7.48, -0.34, 8.2], [-9.19, -3.58, 8.23], [-12.39, -0.73, 7.94], [-4.15, 1.54, 8.59], [-9.34, -0.54, 9.4], [-9.82, -5.16, 9.45], [-9.03, -3.11, 10.18], [-4.53, 5.29, 10.22], [-2.98, 3.04, 10.82], [-11.22, -1.02, 11.01], [-9.79, -4.66, 11.34], [-9.12, -1.35, 11.37], [-3.26, 4.6, 11.38], [-1.68, 0.74, 11.64], [-5.96, 0.94, 11.94], [-9.96, -3.15, 12.43], [-4.95, 4.55, 12.54], [-12.24, -2.04, 13.32], [-9.75, -0.82, 13.43], [-4.27, 1.52, 13.98], [-1.58, 1.75, 14.25], [-4.47, 4.36, 14.46], [-10.59, -2.68, 14.51], [-2.94, 0.65, 14.55], [-8.51, -2.99, 14.76], [-7.32, -0.57, 15.03], [-3.15, 3.69, 15.58], [-10.58, -0.91, 15.7], [-2.94, 1.17, 16.47], [-10.37, -3.43, 16.58], [-6.2, 0.83, 17.13], [-5.01, 3.25, 17.4], [-10.58, -0.39, 17.61], [-2.93, 2.94, 17.66], [-9.05, -4.1, 17.71], [-11.95, -1.49, 17.92], [-9.26, -1.26, 18.19], [-3.77, 1.09, 18.74], [-10.76, -4.18, 18.85], [-6.05, 2.19, 19.62], [-3.56, 3.41, 19.74], [-7.43, -0.6, 20.16], [-11.81, -0.47, 20.58], [-10.29, -4.33, 20.74], [-4.4, 1.62, 20.79], [-3.73, 4.93, 20.8], [-2.32, 1.26, 21.1], [-10.63, -2.79, 21.32], [-8.91, -4.95, 21.89], [-4.61, 3.47, 22.02], [-13.24, -0.94, 22.7], [-4.13, 1.04, 23.04], [-9.02, -1.47, 23.12], [-1.24, 1.39, 23.7], [-4.82, 4.31, 23.78], [-6.06, 0.66, 23.88], [-2.68, 0.43, 24.04], [-6.17, 2.61, 24.71], [-3.57, 3.33, 24.78], [-4.33, 5.8, 24.99], [-4.4, -0.47, 25.02], [-9.43, 0.0, 6.96], [-6.83, 1.48, 7.13], [-8.05, 3.84, 7.92], [-7.9, -2.4, 7.75], [-10.7, -0.07, 8.21], [-0.53, -0.34, 8.2], [-6.67, 2.9, 8.23], [-5.44, -0.73, 7.94], [-11.1, 1.54, 8.59], [-2.38, -0.54, 9.4], [-7.3, 1.32, 9.45], [-6.51, 3.37, 10.18], [-7.06, -1.19, 10.22], [-5.5, -3.44, 10.82], [-4.27, -1.02, 11.01], [-7.27, 1.82, 11.34], [-2.17, -1.35, 11.37], [-5.78, -1.88, 11.38], [-8.64, 0.74, 11.64], [-8.48, -5.54, 11.94], [-7.44, 3.33, 12.43], [-7.47, -1.93, 12.54], [-5.29, -2.04, 13.32], [-2.79, -0.82, 13.43], [-11.22, 1.52, 13.98], [-8.53, 1.75, 14.25], [-6.99, -2.12, 14.46], [-8.07, 3.8, 14.51], [-9.89, 0.65, 14.55], [-5.99, 3.49, 14.76], [-4.8, 5.92, 15.03], [-5.67, -2.79, 15.58], [-3.63, -0.91, 15.7], [-9.89, 1.17, 16.47], [-7.85, 3.05, 16.58], [-8.72, -5.65, 17.13], [-7.53, -3.23, 17.4], [-3.63, -0.39, 17.61], [-5.46, -3.54, 17.66], [-6.53, 2.38, 17.71], [-4.99, -1.49, 17.92], [-2.3, -1.26, 18.19], [-10.73, 1.09, 18.74], [-8.24, 2.3, 18.85], [-8.57, -4.29, 19.62], [-6.08, -3.07, 19.74], [-5.0, 5.84, 20.18], [-4.75, -0.46, 20.56], [-7.75, 2.1, 20.75], [-11.37, 1.59, 20.77], [-6.16, -1.53, 20.74], [-9.27, 1.22, 21.16], [-8.03, 3.64, 21.37], [-6.37, 1.44, 21.89], [-7.02, -3.06, 21.93], [-6.08, -1.03, 22.64], [-11.15, 0.78, 22.97], [-2.07, -1.27, 23.68], [-8.18, 1.18, 23.8], [-6.95, -2.4, 23.75], [-8.65, -5.67, 23.88], [-9.55, 0.09, 23.63], [-8.3, -3.59, 24.71], [-5.62, -3.25, 24.37], [-7.05, -0.92, 24.89], [-11.5, 1.09, 25.78], [-1.28, 0.98, 47.65], [-4.87, 5.66, 46.39], [-6.44, 4.58, 45.03], [-3.1, -0.27, 43.7], [-1.52, 0.81, 42.34], [-4.84, 5.67, 41.01], [-6.42, 4.59, 39.64], [-3.1, -0.27, 38.31], [-1.52, 0.81, 36.95], [-4.84, 5.67, 35.62], [-6.42, 4.59, 34.25], [-3.1, -0.27, 32.92], [-1.52, 0.81, 31.56], [-4.76, 5.71, 30.3], [-6.33, 4.64, 29.02], [-3.16, -0.31, 27.81], [-2.07, 1.19, 26.44], [-9.54, -4.67, 47.86], [-1.73, 0.67, 49.04], [-7.6, -3.34, 47.65], [-11.18, 1.34, 46.39], [-12.76, 0.26, 45.03], [-9.41, -4.59, 43.7], [-7.83, -3.51, 42.34], [-11.16, 1.35, 41.01], [-12.74, 0.27, 39.64], [-9.41, -4.59, 38.31], [-7.83, -3.51, 36.95], [-11.16, 1.35, 35.62], [-12.74, 0.27, 34.25], [-9.41, -4.59, 32.92], [-7.83, -3.51, 31.56], [-11.15, 1.34, 30.17], [-12.72, 0.17, 28.79], [-9.53, -4.69, 27.55], [-7.75, -3.93, 26.28], [-6.38, -2.51, 47.86], [-8.04, -3.65, 49.04], [-4.44, -1.18, 47.65], [-8.03, 3.5, 46.39], [-9.6, 2.42, 45.03], [-6.25, -2.43, 43.7], [-4.67, -1.35, 42.34], [-8.0, 3.51, 41.01], [-9.58, 2.43, 39.64], [-6.25, -2.43, 38.31], [-4.67, -1.35, 36.95], [-8.0, 3.51, 35.62], [-9.58, 2.43, 34.25], [-6.25, -2.43, 32.92], [-4.67, -1.35, 31.56], [-7.99, 3.51, 30.25], [-9.56, 2.46, 28.82], [-6.2, -2.45, 27.38], [-4.25, -1.64, 26.24], [-3.22, -0.35, 47.86], [-4.88, -1.49, 49.04], [-3.5, 4.22, 47.65], [-2.65, 2.42, 46.39], [-4.22, 1.34, 45.03], [-5.31, 2.97, 43.7], [-3.73, 4.05, 42.34], [-2.63, 2.43, 41.01], [-4.2, 1.35, 39.64], [-5.31, 2.97, 38.31], [-3.73, 4.05, 36.95], [-2.63, 2.43, 35.62], [-4.2, 1.35, 34.25], [-5.31, 2.97, 32.92], [-3.73, 4.05, 31.56], [-2.65, 2.42, 30.23], [-4.35, 1.33, 28.99], [-5.3, 3.04, 27.64], [-3.28, 3.28, 26.42], [-11.76, -1.43, 47.86], [-3.94, 3.91, 49.04], [-9.81, -0.1, 47.65], [-8.97, -1.9, 46.39], [-10.54, -2.98, 45.03], [-11.63, -1.35, 43.7], [-10.05, -0.27, 42.34], [-8.94, -1.89, 41.01], [-10.52, -2.97, 39.64], [-11.63, -1.35, 38.31], [-10.05, -0.27, 36.95], [-8.94, -1.89, 35.62], [-10.52, -2.97, 34.25], [-11.63, -1.35, 32.92], [-10.05, -0.27, 31.56], [-8.89, -1.85, 30.19], [-10.46, -3.0, 28.91], [-11.52, -1.48, 27.47], [-10.23, -0.02, 26.09], [-8.6, 0.73, 47.86], [-10.26, -0.41, 49.04], [-6.65, 2.06, 47.65], [-5.81, 0.26, 46.39], [-7.38, -0.82, 45.03], [-8.47, 0.81, 43.7], [-6.89, 1.89, 42.34], [-5.78, 0.27, 41.01], [-7.36, -0.81, 39.64], [-8.47, 0.81, 38.31], [-6.89, 1.89, 36.95], [-5.78, 0.27, 35.62], [-7.36, -0.81, 34.25], [-8.47, 0.81, 32.92], [-6.89, 1.89, 31.56], [-5.89, 0.21, 30.25], [-7.37, -0.75, 28.66], [-8.43, 1.02, 27.28], [-7.11, 2.81, 26.13], [-5.44, 2.89, 47.86], [-7.1, 1.75, 49.04]], "relaxed_positions_A": [[-2.48, 0.0, 6.96], [-9.35, -5.0, 7.13], [-10.57, -2.64, 7.92], [-5.38, 4.08, 7.75], [-3.75, -0.07, 8.21], [-7.48, -0.34, 8.2], [-9.19, -3.58, 8.23], [-12.39, -0.73, 7.94], [-4.15, 1.54, 8.59], [-9.34, -0.54, 9.4], [-9.82, -5.16, 9.45], [-9.03, -3.11, 10.18], [-4.53, 5.29, 10.22], [-2.98, 3.04, 10.82], [-11.22, -1.02, 11.01], [-9.79, -4.66, 11.34], [-9.12, -1.35, 11.37], [-3.26, 4.6, 11.38], [-1.68, 0.74, 11.64], [-5.96, 0.94, 11.94], [-9.96, -3.15, 12.43], [-4.95, 4.55, 12.54], [-12.24, -2.04, 13.32], [-9.75, -0.82, 13.43], [-4.27, 1.52, 13.98], [-1.58, 1.75, 14.25], [-4.47, 4.36, 14.46], [-10.59, -2.68, 14.51], [-2.94, 0.65, 14.55], [-8.51, -2.99, 14.76], [-7.32, -0.57, 15.03], [-3.15, 3.69, 15.58], [-10.58, -0.91, 15.7], [-2.94, 1.17, 16.47], [-10.37, -3.43, 16.58], [-6.2, 0.83, 17.13], [-5.01, 3.25, 17.4], [-10.58, -0.39, 17.61], [-2.93, 2.94, 17.66], [-9.05, -4.1, 17.71], [-11.95, -1.49, 17.92], [-9.26, -1.26, 18.19], [-3.77, 1.09, 18.74], [-10.76, -4.18, 18.85], [-6.05, 2.19, 19.62], [-3.56, 3.41, 19.74], [-7.52, -0.61, 20.14], [-11.8, -0.47, 20.58], [-10.28, -4.36, 20.76], [-4.4, 1.65, 20.86], [-3.71, 4.92, 20.84], [-2.32, 1.26, 21.13], [-10.63, -2.8, 21.29], [-8.92, -4.96, 21.89], [-4.62, 3.49, 22.02], [-13.14, -1.01, 22.73], [-4.21, 0.96, 22.92], [-9.11, -1.56, 23.12], [-1.06, 1.39, 23.8], [-4.87, 4.26, 23.89], [-6.05, 0.63, 23.91], [-2.64, 0.56, 23.95], [-6.12, 2.71, 24.61], [-3.4, 3.09, 24.59], [-4.26, 5.55, 25.01], [-4.41, -0.41, 25.0], [-9.43, 0.0, 6.96], [-6.83, 1.48, 7.13], [-8.05, 3.84, 7.92], [-7.9, -2.4, 7.75], [-10.7, -0.07, 8.21], [-0.53, -0.34, 8.2], [-6.67, 2.9, 8.23], [-5.44, -0.73, 7.94], [-11.1, 1.54, 8.59], [-2.38, -0.54, 9.4], [-7.3, 1.32, 9.45], [-6.51, 3.37, 10.18], [-7.06, -1.19, 10.22], [-5.5, -3.44, 10.82], [-4.27, -1.02, 11.01], [-7.27, 1.82, 11.34], [-2.17, -1.35, 11.37], [-5.78, -1.88, 11.38], [-8.64, 0.74, 11.64], [-8.48, -5.54, 11.94], [-7.44, 3.33, 12.43], [-7.47, -1.93, 12.54], [-5.29, -2.04, 13.32], [-2.79, -0.82, 13.43], [-11.22, 1.52, 13.98], [-8.53, 1.75, 14.25], [-6.99, -2.12, 14.46], [-8.07, 3.8, 14.51], [-9.89, 0.65, 14.55], [-5.99, 3.49, 14.76], [-4.8, 5.92, 15.03], [-5.67, -2.79, 15.58], [-3.63, -0.91, 15.7], [-9.89, 1.17, 16.47], [-7.85, 3.05, 16.58], [-8.72, -5.65, 17.13], [-7.53, -3.23, 17.4], [-3.63, -0.39, 17.61], [-5.46, -3.54, 17.66], [-6.53, 2.38, 17.71], [-4.99, -1.49, 17.92], [-2.3, -1.26, 18.19], [-10.73, 1.09, 18.74], [-8.24, 2.3, 18.85], [-8.57, -4.29, 19.62], [-6.08, -3.07, 19.74], [-4.98, 5.86, 20.23], [-4.85, -0.42, 20.53], [-7.74, 2.16, 20.77], [-11.35, 1.6, 20.81], [-6.23, -1.52, 20.74], [-9.25, 1.25, 21.21], [-8.05, 3.71, 21.33], [-6.45, 1.5, 21.9], [-7.05, -3.03, 21.91], [-6.19, -0.99, 22.62], [-11.15, 0.88, 22.88], [-2.01, -1.12, 23.63], [-8.11, 1.14, 23.89], [-6.9, -2.43, 23.76], [-8.53, -5.76, 23.87], [-9.5, 0.05, 23.51], [-8.23, -3.6, 24.68], [-5.52, -3.26, 24.27], [-7.03, -1.0, 24.93], [-11.49, 1.05, 25.75], [-1.21, 0.95, 47.59], [-4.8, 5.63, 46.33], [-6.37, 4.54, 44.97], [-3.03, -0.3, 43.64], [-1.45, 0.77, 42.28], [-4.77, 5.63, 40.95], [-6.35, 4.55, 39.58], [-3.02, -0.31, 38.25], [-1.45, 0.77, 36.89], [-4.77, 5.63, 35.56], [-6.35, 4.55, 34.19], [-3.02, -0.31, 32.86], [-1.45, 0.77, 31.5], [-4.68, 5.67, 30.23], [-6.23, 4.56, 28.94], [-3.08, -0.37, 27.78], [-1.98, 1.1, 26.4], [-9.47, -4.71, 47.8], [-1.65, 0.64, 48.97], [-7.52, -3.37, 47.59], [-11.11, 1.31, 46.33], [-12.69, 0.22, 44.97], [-9.34, -4.63, 43.64], [-7.76, -3.55, 42.28], [-11.09, 1.31, 40.95], [-12.67, 0.23, 39.58], [-9.34, -4.63, 38.25], [-7.76, -3.55, 36.89], [-11.09, 1.31, 35.56], [-12.67, 0.23, 34.19], [-9.34, -4.63, 32.86], [-7.76, -3.55, 31.5], [-11.08, 1.3, 30.1], [-12.63, 0.12, 28.71], [-9.47, -4.73, 27.52], [-7.7, -3.95, 26.25], [-6.31, -2.55, 47.8], [-7.97, -3.68, 48.97], [-4.37, -1.21, 47.59], [-7.96, 3.47, 46.33], [-9.53, 2.38, 44.97], [-6.18, -2.47, 43.64], [-4.6, -1.39, 42.28], [-7.93, 3.47, 40.95], [-9.51, 2.39, 39.58], [-6.18, -2.47, 38.25], [-4.6, -1.39, 36.89], [-7.93, 3.47, 35.56], [-9.51, 2.39, 34.19], [-6.18, -2.47, 32.86], [-4.6, -1.39, 31.5], [-7.91, 3.47, 30.17], [-9.49, 2.45, 28.75], [-6.15, -2.45, 27.32], [-4.21, -1.6, 26.17], [-3.15, -0.38, 47.8], [-4.81, -1.52, 48.97], [-3.43, 4.19, 47.59], [-2.58, 2.39, 46.33], [-4.15, 1.3, 44.97], [-5.24, 2.94, 43.64], [-3.66, 4.01, 42.28], [-2.55, 2.39, 40.95], [-4.13, 1.31, 39.58], [-5.24, 2.93, 38.25], [-3.66, 4.01, 36.89], [-2.55, 2.39, 35.56], [-4.13, 1.31, 34.19], [-5.24, 2.93, 32.86], [-3.66, 4.01, 31.5], [-2.59, 2.39, 30.16], [-4.28, 1.29, 28.9], [-5.22, 2.98, 27.51], [-3.17, 3.15, 26.24], [-11.69, -1.46, 47.8], [-3.87, 3.88, 48.97], [-9.74, -0.13, 47.59], [-8.9, -1.93, 46.33], [-10.47, -3.02, 44.97], [-11.56, -1.39, 43.64], [-9.98, -0.31, 42.28], [-8.87, -1.93, 40.95], [-10.45, -3.01, 39.58], [-11.56, -1.39, 38.25], [-9.98, -0.31, 36.89], [-8.87, -1.93, 35.56], [-10.45, -3.01, 34.19], [-11.56, -1.39, 32.86], [-9.98, -0.31, 31.5], [-8.83, -1.89, 30.12], [-10.42, -3.02, 28.84], [-11.46, -1.55, 27.32], [-10.18, -0.05, 25.96], [-8.53, 0.7, 47.8], [-10.19, -0.44, 48.97], [-6.58, 2.03, 47.59], [-5.74, 0.23, 46.33], [-7.31, -0.86, 44.97], [-8.4, 0.78, 43.64], [-6.82, 1.85, 42.28], [-5.71, 0.23, 40.95], [-7.29, -0.85, 39.58], [-8.4, 0.77, 38.25], [-6.82, 1.85, 36.89], [-5.71, 0.23, 35.56], [-7.29, -0.85, 34.19], [-8.4, 0.77, 32.86], [-6.82, 1.85, 31.5], [-5.82, 0.18, 30.18], [-7.33, -0.77, 28.59], [-8.4, 0.99, 27.2], [-7.09, 2.83, 26.04], [-5.37, 2.86, 47.8], [-7.03, 1.72, 48.97]], "largest_force_eV_per_A": 0.046}, "notes_on_the_results": {"warnings": ["The joined cell has next to no gap in r²SCAN, so the offsets depend on how the states there are filled.", "The crystals have begun to react or mix, and the values include that. These atoms have lost at least half of their shortest bonds to their own crystal, and are bonded to the other: 1 O of ZrMo₂O₈ (from Mo to Si).", "Alone, the slab of Si has rearranged, moving an atom of Si by 1.2 Å. Its bare levels are that slab's, and the work is measured against it."]}, "run_times": ["structure search with the learned potential PET-MAD and D3 (246 atoms): 737 s on 16 vCPUs (AMD EPYC).", "r²SCAN+rVV10 potentials and edges of a bulk crystal in our DFT code, 2 runs (2 to 22 atoms): 5 to 9 s each on 16 vCPUs (AMD EPYC, Intel Xeon).", "HSE06 band edges of a bulk crystal in our DFT code (22 atoms): 20 s on 60 vCPUs (AMD EPYC).", "HSE06 band edges of a bulk crystal in our DFT code (2 atoms): 6 s on 16 vCPUs (Intel Xeon).", "r²SCAN+rVV10 relaxation of a slab in our DFT code, 3 runs (114 to 246 atoms): 158 to 1,455 s each on 16 vCPUs (AMD EPYC, Intel Xeon).", "r²SCAN+rVV10 single point of a slab in our DFT code, 3 runs (114 to 246 atoms): 51 to 358 s each on 16 vCPUs (AMD EPYC, Intel Xeon)."]}